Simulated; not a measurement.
{"property": "energy of slip along a plane", "host": "WSi2", "host_structure": "C11b", "slip": "slip by 1/2[1 -1 1] on (1 1 0)", "condition": "+2% of biaxial strain", "series": ["The slip by 1/2[1 -1 1] on (1 1 0) in C11b WSi2, by biaxial strain"], "definition": "It's the generalised stacking-fault energy: the excess over the perfect crystal, for each unit of area, as the crystal above a plane slips on that below. Its highest value is the unstable fault energy, and isn't a dislocation's Peierls barrier. On the straight path the atoms and the cell relax only along the normal. Its second half mirrors its first. On the free path they also relax sideways, at right angles to the vector. No atom relaxes along the vector, and the plane keeps its smallest cell, so a lower route may exist. Where the plane has unlike gaps between its layers of atoms, the curve is for one of them, which the structure shows. The strain lies in the fault's plane, and the crystal is free along the normal.", "method": "r²SCAN, with plane waves and PAW, in a leaning periodic cell of 30 atoms with no vacuum, and one slip plane in its 23 Å. The learned potential PET-MAD mapped 187 shifts, up to 1.6 Å to either side of the straight path, in the unstrained neutral crystal. Its lowest route gave the free path's starts. The plane waves faded out smoothly about a cutoff of 330 eV, with Gaussian smearing of 0.2 eV, and energies are taken to zero width. It was relaxed on 7×7×1 k-points, and its energy is on 12×12×2. The DFT code's search for lower electronic states ran on each final structure, and included magnetic ones. PBEsol, RPBE and LDA repeated the highest points as single points on r²SCAN's structures, at 330, 330 and 330 eV. The structures were scaled by 0.999 for PBEsol, 1.011 for RPBE and 0.993 for LDA, which brings the pure host to that functional's own volume. There is no spin–orbit coupling, and no vibration or temperature. Neighbours are listed out to 3.15 Å, or to 1.22 times the nearest one's distance if that is more.", "known_errors": "The energy of slip hasn't been checked against measurements. Cells half as long again moved six curves' tops by 0.3% on average. A search on a wider grid, with about four times the points, found no lower unbroken path for any of 20 curves drawn at random. The effect of strain or of carriers hasn't been checked against measurements.", "geometry_r2SCAN": {"vector_in_the_printed_cells_ang": [-2.275, -4.004, 0.0], "its_length_ang": 4.605, "gap_between_the_atomic_planes_ang": 2.256}, "straight_path": {"highest_energy_mJ_per_m2": {"r2SCAN": 2433, "PBEsol": 2242, "RPBE": 2061, "LDA": 2283}, "agreement": "The methods agree on the sign. They span 372, or 16% of their mean size.", "its_share_of_the_vector": 0.27, "steepest_slope_r2SCAN_GPa": 29.38, "curve_r2SCAN": {"share_of_the_vector": [0.062, 0.125, 0.188, 0.25, 0.27, 0.312, 0.375, 0.438, 0.5], "energy_mJ_per_m2": [288, 1002, 1820, 2388, 2433, 2262, 1552, 778, 462], "restoring_stress_GPa": [18.98, 28.3, 25.77, 8.91, 0.1, -16.16, -29.19, -20.78, 0.0], "expansion_along_the_normal_ang": [0.02, 0.08, 0.16, 0.2, 0.2, 0.16, 0.05, -0.04, -0.08], "shortest_distance_across_the_plane_ang": ["W–Si 2.53", "Si–W 2.52", "W–Si 2.55", "Si–W 2.58", "Si–W 2.58", "W–Si 2.56", "Si–W 2.50", "Si–Si 2.49", "Si–Si 2.56"]}, "at_the_highest_point_r2SCAN": {"on_the_coarser_mesh_mJ_per_m2": 2410, "nearest_inequivalent_atoms": [{"element": "W", "height_ang": -1.33, "neighbours_ang": "2 Si at 2.546, 1 Si at 2.579, 4 Si at 2.662, 2 Si at 2.671", "bader_charge_e": 0.18}, {"element": "Si", "height_ang": -1.29, "neighbours_ang": "1 W at 2.594, 2 Si at 2.601, 1 Si at 2.619, 2 W at 2.661, 1 W at 2.671, 2 Si at 2.687", "bader_charge_e": -0.06}, {"element": "Si", "height_ang": 1.17, "neighbours_ang": "1 W at 2.579, 1 Si at 2.619, 1 W at 2.636, 1 Si at 2.643, 2 W at 2.662, 1 W at 2.672, 2 Si at 2.687", "bader_charge_e": -0.14}, {"element": "Si", "height_ang": 1.21, "neighbours_ang": "1 W at 2.594, 2 Si at 2.601, 1 Si at 2.619, 2 W at 2.661, 1 W at 2.671, 2 Si at 2.687", "bader_charge_e": -0.06}, {"element": "W", "height_ang": 1.25, "neighbours_ang": "2 Si at 2.546, 1 Si at 2.579, 4 Si at 2.662, 2 Si at 2.671", "bader_charge_e": 0.18}, {"element": "Si", "height_ang": 3.43, "neighbours_ang": "1 W at 2.545, 1 Si at 2.599, 1 Si at 2.618, 1 W at 2.628, 1 Si at 2.646, 2 W at 2.661, 1 W at 2.671, 2 Si at 2.687", "bader_charge_e": -0.06}], "cell_ang": [[4.605, 0.0, 0.0], [2.275, 4.004, 0.0], [-0.614, -1.081, 22.759]], "atoms_ang": ["W 3.440 2.002 1.052", "Si 1.131 0.658 1.054", "Si 5.748 3.345 1.054", "W 0.000 0.000 3.306", "Si 4.571 2.660 3.310", "Si 2.308 1.343 3.312", "W 3.440 2.002 5.558", "Si 1.131 0.658 5.568", "Si 5.748 3.345 5.567", "W 0.000 0.000 7.811", "Si 4.571 2.660 7.834", "Si 2.308 1.343 7.837", "W 3.440 2.002 10.019", "Si 1.131 0.658 10.050", "Si 5.748 3.345 10.099", "W 1.661 2.923 12.590", "Si 3.957 1.579 12.510", "Si 1.694 0.262 12.559", "W 2.826 0.921 14.799", "Si 0.517 -0.423 14.773", "Si 5.134 2.264 14.775", "W 1.661 2.923 17.052", "Si 3.957 1.579 17.042", "Si 1.694 0.262 17.041", "W 2.826 0.921 19.304", "Si 0.517 -0.423 19.298", "Si 5.134 2.264 19.299", "W 1.661 2.923 21.557", "Si 3.957 1.579 21.556", "Si 1.694 0.262 21.556"]}}, "free_path": {"highest_energy_mJ_per_m2": {"r2SCAN": 2120, "PBEsol": 1925, "RPBE": 1797, "LDA": 1974}, "agreement": "The methods agree on the sign. They span 323, or 17% of their mean size.", "its_share_of_the_vector": 0.73, "curve_r2SCAN": {"share_of_the_vector": [0.062, 0.125, 0.188, 0.25, 0.312, 0.375, 0.438, 0.5, 0.562, 0.625, 0.688, 0.73, 0.75, 0.812, 0.875, 0.938], "energy_mJ_per_m2": [281, 981, 1732, 2087, 2033, 1501, 742, 434, 742, 1501, 2033, 2120, 2087, 1733, 981, 281], "restoring_stress_GPa": [18.6, 27.62, 18.91, 5.36, -8.75, -27.87, -20.34, -0.01, 20.34, 27.88, 8.76, -0.66, -5.37, -18.78, -27.62, -18.59], "expansion_along_the_normal_ang": [0.02, 0.07, 0.11, 0.12, 0.08, 0.02, -0.06, -0.09, -0.06, 0.02, 0.08, 0.11, 0.12, 0.11, 0.07, 0.02], "move_to_the_side_ang": [0.04, 0.08, 0.32, 0.5, 0.45, 0.11, 0.03, 0.0, -0.03, -0.11, -0.45, -0.5, -0.5, -0.33, -0.08, -0.04], "shortest_distance_across_the_plane_ang": ["W–Si 2.54", "W–Si 2.53", "Si–W 2.61", "Si–W 2.66", "Si–Si 2.61", "W–Si 2.52", "Si–Si 2.49", "Si–Si 2.54", "Si–Si 2.48", "Si–W 2.52", "Si–Si 2.61", "W–Si 2.66", "W–Si 2.66", "W–Si 2.61", "Si–W 2.53", "Si–W 2.54"]}, "at_the_highest_point_r2SCAN": {"on_the_coarser_mesh_mJ_per_m2": 2101, "nearest_inequivalent_atoms": [{"element": "W", "height_ang": -1.28, "neighbours_ang": "1 Si at 2.539, 1 Si at 2.544, 2 Si at 2.658, 3 Si at 2.665, 1 Si at 2.670, 1 Si at 2.678, 1 W at 2.912", "bader_charge_e": 0.15}, {"element": "Si", "height_ang": 1.1, "neighbours_ang": "1 Si at 2.628, 1 W at 2.657, 2 W at 2.667, 2 Si at 2.674, 2 W at 2.678, 1 Si at 2.697, 1 Si at 2.750, 1 Si at 3.126", "bader_charge_e": -0.14}, {"element": "Si", "height_ang": 1.2, "neighbours_ang": "1 W at 2.583, 1 Si at 2.603, 1 Si at 2.628, 1 W at 2.659, 1 W at 2.664, 1 W at 2.670, 1 Si at 2.672, 1 Si at 2.697, 1 Si at 2.718, 1 Si at 2.751", "bader_charge_e": -0.04}, {"element": "W", "height_ang": 1.24, "neighbours_ang": "1 Si at 2.539, 1 Si at 2.545, 2 Si at 2.658, 3 Si at 2.666, 1 Si at 2.670, 1 Si at 2.678, 1 W at 2.912", "bader_charge_e": 0.15}, {"element": "Si", "height_ang": 3.41, "neighbours_ang": "1 W at 2.545, 1 W at 2.624, 1 Si at 2.629, 1 Si at 2.639, 1 W at 2.651, 1 W at 2.662, 1 Si at 2.664, 1 Si at 2.676, 1 W at 2.679, 1 Si at 2.698", "bader_charge_e": -0.07}, {"element": "Si", "height_ang": 3.41, "neighbours_ang": "1 W at 2.539, 1 Si at 2.603, 1 W at 2.622, 1 Si at 2.629, 1 Si at 2.634, 1 W at 2.658, 1 Si at 2.664, 2 W at 2.667, 1 Si at 2.698", "bader_charge_e": -0.07}], "cell_ang": [[4.605, 0.0, 0.0], [2.275, 4.004, 0.0], [0.178, 1.329, 22.672]], "atoms_ang": ["W 3.448 1.997 1.155", "Si 1.140 0.653 1.156", "Si 5.756 3.340 1.156", "W 2.284 3.998 3.409", "Si 4.581 2.655 3.414", "Si 2.317 1.338 3.412", "W 3.449 1.996 5.661", "Si 1.141 0.653 5.668", "Si 5.757 3.340 5.672", "W 2.290 3.995 7.919", "Si 4.591 2.649 7.930", "Si 2.309 1.343 7.932", "W 3.462 1.989 10.106", "Si 1.166 0.639 10.247", "Si 5.768 3.334 10.148", "W 4.777 1.332 12.620", "Si 4.746 3.991 12.579", "Si 2.469 2.682 12.480", "W 3.619 3.330 14.808", "Si 1.326 1.978 14.795", "Si 5.923 4.676 14.797", "W 4.790 1.325 17.066", "Si 4.757 3.984 17.055", "Si 2.494 2.668 17.059", "W 3.625 3.326 19.318", "Si 1.317 1.983 19.315", "Si 5.933 4.670 19.313", "W 4.791 1.324 21.572", "Si 4.758 3.984 21.571", "Si 2.494 2.668 21.571"]}}, "perfect_crystal_r2SCAN": {"space_group": "I4/mmm (139)", "unstrained_cell_to_which_the_indices_refer": {"a_ang": 3.211, "b_ang": 3.211, "c_ang": 7.804, "alpha": 90.0, "beta": 90.0, "gamma": 90.0}, "bulk_modulus_at_fixed_shape_and_sites_GPa": 237, "stress_xx_yy_zz_GPa_tension_positive": [11.2, 10.6, 0.0], "atoms": [{"element": "W", "neighbours_ang": "4 Si at 2.608, 4 Si at 2.660, 2 Si at 2.671", "bader_charge_e": 0.13}, {"element": "Si", "neighbours_ang": "2 W at 2.608, 1 Si at 2.618, 2 Si at 2.635, 2 W at 2.660, 1 W at 2.671, 2 Si at 2.687", "bader_charge_e": -0.06}]}, "run_times": ["r²SCAN relaxation of the perfect crystal, in the DFT code (3 atoms): 45 s on 8 vCPUs (AMD EPYC).", "a search of paths of slip on the learned potential PET-MAD (18 atoms): 38 s on 16 vCPUs (Intel Xeon).", "r²SCAN single points of the perfect crystal, in the DFT code (30 atoms): 86 s on 8 vCPUs (AMD EPYC).", "r²SCAN relaxations and single points along a slip, in the DFT code, 26 runs (30 atoms): 122 to 593 s each on 16 vCPUs (AMD EPYC, AMD EPYC 9755, Intel Xeon, Intel Xeon 6975P-C, Intel Xeon Platinum 8488C).", "PBEsol search for the perfect crystal's volume, in the DFT code (3 atoms): 11 s on 8 vCPUs (AMD EPYC).", "PBEsol single points on r²SCAN's structures, in the DFT code (30 atoms): 222 s on 16 vCPUs (Intel Xeon 6975P-C).", "RPBE search for the perfect crystal's volume, in the DFT code (3 atoms): 21 s on 8 vCPUs (AMD EPYC).", "RPBE single points on r²SCAN's structures, in the DFT code (30 atoms): 305 s on 16 vCPUs (AMD EPYC 9755).", "LDA search for the perfect crystal's volume, in the DFT code (3 atoms): 15 s on 8 vCPUs (AMD EPYC).", "LDA single points on r²SCAN's structures, in the DFT code (30 atoms): 301 s on 16 vCPUs (AMD EPYC 9755)."]}